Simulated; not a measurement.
{"subject": "Segregation of Ga to the Σ5 (310)[001] symmetric tilt boundary of Cu (fcc)", "series": ["Guests at the Σ5 (310)[001] symmetric tilt boundary of Cu (fcc), in which the guest changes", "Ga at the grain boundaries of Cu (fcc), in which the boundary changes", "Ga at the Σ5 (310)[001] symmetric tilt boundary of fcc metals, in which the host changes"], "method": "Plane-wave PAW r²SCAN, at a cutoff of 450 eV, with no spin–orbit coupling, zero-point energy or entropy. The periodic cell has 160 sites and one guest for every 0.81 nm² of the boundary, 9.1 Å from its images. Its size is fixed, and its second boundary, whose atoms are held, is 11.6 Å away. The learned potential PET-MAD proposed forms at the boundary from 22 starts. r²SCAN relaxed 6 of those forms, mostly the likeliest to be lowest. The perfect crystal, in a cell of 108 sites, was searched likewise. The starts had the guest both on sites and in holes, and an atom that it replaces goes to the perfect crystal. A guest beside a vacancy wasn't tried, and a large one may lie lower there. Relaxations ran to 0.015 eV/Å, looser than the program's default, on 4 k-points with a Gaussian smearing of 0.25 eV. Each energy is a single point on 32 k-points, at a smearing of 0.15 eV, with a search for lower electronic states, extrapolated to no smearing. In those the program solves a few k-points and interpolates to the rest, which isn't its default, and the search's trials take a coarser mesh. The other cells' meshes are about as dense. The other methods are such single points on r²SCAN's lowest structures, scaled to their own volume of Cu: PBEsol (360 eV, lengths × 0.9964) and RPBE (360 eV, lengths × 1.0269). Neighbours are an element's atoms up to 1.25 times as far as its nearest. A segregation energy is a form's energy less that of the guest's lowest form in the perfect crystal, so a negative one means that the boundary binds it. Whether the guest would dissolve or precipitate isn't tested.", "known_errors": "In our tests on 14 cases in metals, twice the area moved the lowest segregation energy by 0.04 eV on average (6% of the mean size, and at most 0.20 eV), and the change in the work of separation by 0.05 eV on average (5% of the mean size, and at most 0.39 eV). Harder searches on other potentials found a form over 0.05 eV lower, in the bulk or at the boundary, in none of 40 random cases, and on the faces in 1 of 40.", "lab_check": "This sort missed its lab check, of segregation energies in metals. Differences between guests' enthalpies in one metal were off by 0.43 eV, or 139% of their measured size. The median of three of our higher-energy boundaries stood for a polycrystal. Ours is the lowest site's energy at 0 K, while a measurement is made hot, and averages over many sites.", "clean_boundary": {"method": "r²SCAN", "crystal": "fcc", "sigma": 5, "disorientation_deg": 36.87, "energy_J_m2": 0.972, "excess_volume_A": 0.33, "work_of_separation_J_m2": 2.82, "roomiest_hole_radius_A": 2.03, "roomiest_hole_radius_in_the_bulk_A": 1.79, "repeat_in_coincidence_cells": 1, "found_by": "A search of 1,189 trials on interatomic potentials, ranked by the learned PET-MAD, varied the grains' slide, the boundary's number of atoms and its repeat, at the crystal's composition. r²SCAN relaxed the lowest candidates, and this is the lowest of those that ended soundly, or the simplest that ties with it."}, "in_the_perfect_crystal": [{"form": "in place of Cu", "r²SCAN": {"site_without_the_guest": {"neighbours": "12 Cu at a mean 2.53 Å", "Voronoi_volume_A3": 11.4}, "guest_to_neighbours_A": {"Cu": [2.55, 2.55, 2.55, 2.55, 2.55, 2.55, 2.55, 2.55, 2.55, 2.55, 2.55, 2.55]}, "guest_Voronoi_volume_A3": 11.7, "largest_move_of_the_host_A": 0.02, "guest_Bader_charge_e": 0.27}}], "at_the_boundary": [{"form": "in place of Cu, 1.1 Å from the plane", "such_places_per_nm2": 9.89, "r²SCAN": {"site_without_the_guest": {"neighbours": "10 Cu at a mean 2.49 Å", "Voronoi_volume_A3": 11.9}, "guest_to_neighbours_A": {"Cu": [2.31, 2.45, 2.47, 2.47, 2.48, 2.54, 2.56, 2.56, 2.67, 2.68]}, "guest_Voronoi_volume_A3": 12.4, "largest_move_of_the_host_A": 0.06, "guest_Bader_charge_e": 0.23, "segregation_energy_eV": -0.19}}, {"form": "in place of Cu, on the plane (the tightest site)", "such_places_per_nm2": 4.95, "r²SCAN": {"site_without_the_guest": {"neighbours": "10 Cu at a mean 2.47 Å", "Voronoi_volume_A3": 11.4}, "guest_to_neighbours_A": {"Cu": [2.43, 2.43, 2.46, 2.46, 2.46, 2.46, 2.57, 2.57, 2.58, 2.58]}, "guest_Voronoi_volume_A3": 11.8, "largest_move_of_the_host_A": 0.06, "guest_Bader_charge_e": 0.17, "segregation_energy_eV": -0.18}}, {"form": "in place of Cu, on the plane (the roomiest site)", "such_places_per_nm2": 4.95, "r²SCAN": {"site_without_the_guest": {"neighbours": "14 Cu at a mean 2.75 Å", "Voronoi_volume_A3": 14.1}, "guest_to_neighbours_A": {"Cu": [2.58, 2.58, 2.64, 2.64, 2.64, 2.64, 2.86, 2.86, 2.86, 2.87, 2.87, 2.87, 2.91, 2.91]}, "guest_Voronoi_volume_A3": 14.4, "largest_move_of_the_host_A": 0.03, "guest_Bader_charge_e": 0.33, "segregation_energy_eV": -0.15}}, {"form": "in place of Cu, 1.6 Å from the plane", "such_places_per_nm2": 9.89, "r²SCAN": {"site_without_the_guest": {"neighbours": "11 Cu at a mean 2.54 Å", "Voronoi_volume_A3": 12.2}, "guest_to_neighbours_A": {"Cu": [2.43, 2.44, 2.54, 2.54, 2.55, 2.56, 2.57, 2.58, 2.58, 2.59, 2.88]}, "guest_Voronoi_volume_A3": 12.6, "largest_move_of_the_host_A": 0.09, "guest_Bader_charge_e": 0.3, "segregation_energy_eV": -0.08}}, {"form": "in place of Cu, 2.1 Å from the plane", "such_places_per_nm2": 9.89, "r²SCAN": {"site_without_the_guest": {"neighbours": "12 Cu at a mean 2.56 Å", "Voronoi_volume_A3": 11.8}, "guest_to_neighbours_A": {"Cu": [2.42, 2.44, 2.53, 2.54, 2.55, 2.55, 2.58, 2.58, 2.58, 2.59, 2.9, 2.91]}, "guest_Voronoi_volume_A3": 12.3, "largest_move_of_the_host_A": 0.1, "guest_Bader_charge_e": 0.27, "segregation_energy_eV": -0.06}}, {"form": "in place of Cu, 2.7 Å from the plane", "such_places_per_nm2": 9.89, "r²SCAN": {"site_without_the_guest": {"neighbours": "12 Cu at a mean 2.55 Å", "Voronoi_volume_A3": 11.6}, "guest_to_neighbours_A": {"Cu": [2.45, 2.45, 2.52, 2.53, 2.53, 2.55, 2.55, 2.58, 2.59, 2.59, 2.59, 2.96]}, "guest_Voronoi_volume_A3": 12.0, "largest_move_of_the_host_A": 0.1, "guest_Bader_charge_e": 0.27, "segregation_energy_eV": -0.05}}], "lowest_form": {"segregation_energy_eV": {"r²SCAN": -0.19, "PBEsol": -0.21, "RPBE": -0.17}, "agreement": "The methods agree on the sign. In r²SCAN, PBEsol and RPBE the boundary binds the guest. They span 0.04 eV, or 19% of the largest."}, "cohesion": {"method": "The cell is parted at the weakest cut that was found for the clean boundary (others may be as weak) by 13 Å of vacuum, with a dipole correction, and relaxed. The change in the work of separation is the guest's energy on the faces less that in its lowest form at the boundary (Rice and Wang's measure), so a positive one strengthens it and a negative one embrittles it. This is ideal brittle parting, with no plasticity, and it matters only as far as the guest gathers there. r²SCAN relaxed 5 of the potential's forms on the faces.", "lab_check": "This sort passed its lab check, of the sign of a guest's effect on cohesion in metals. Most of those measurements are loose, and the size of the change is unchecked.", "with_the_guest_in_its_lowest_form_on_or_just_under_either_face": {"form": "added, 0.6 Å beyond the outermost plane of a face", "r²SCAN": {"guest_to_neighbours_A": {"Cu": [2.47, 2.48, 2.48, 2.5, 2.51, 2.51]}, "largest_move_of_the_host_A": 0.13, "guest_Bader_charge_e": 0.17, "change_in_work_function_eV": 0.07, "segregation_energy_eV": -0.49}, "change_in_work_of_separation_eV_per_guest": {"r²SCAN": -0.3, "PBEsol": -0.28, "RPBE": -0.2}, "at_this_coverage": {"r²SCAN": {"J_m2": -0.06, "percent_of_the_clean_work": -2.1}}, "agreement": "The methods agree on the sign. In r²SCAN, PBEsol and RPBE it lowers the work of separation of the boundary. They span 0.10 eV, or 33% of the largest."}, "with_the_guest_left_where_that_cut_finds_it": {"form": "in place of Cu, in the outermost plane of a face", "r²SCAN": {"site_without_the_guest": {"neighbours": "6 Cu at a mean 2.46 Å"}, "guest_to_neighbours_A": {"Cu": [2.48, 2.48, 2.5, 2.5, 2.52, 2.52]}, "largest_move_of_the_host_A": 0.06, "guest_Bader_charge_e": 0.2, "change_in_work_function_eV": 0.01, "segregation_energy_eV": -0.46}, "change_in_work_of_separation_eV_per_guest": {"r²SCAN": -0.27, "PBEsol": -0.27, "RPBE": -0.18}, "at_this_coverage": {"r²SCAN": {"J_m2": -0.05, "percent_of_the_clean_work": -1.9}}, "agreement": "The methods agree on the sign. In r²SCAN, PBEsol and RPBE it lowers the work of this parting, which isn't the easiest. They span 0.09 eV, or 33% of the largest."}}, "structure": {"about": "The lowest form at the boundary, relaxed in r²SCAN, in Å, from the guest outwards. The boundary is normal to z.", "cell": [[7.151, 5.654, 0.0], [-7.151, 5.654, 0.0], [0.0, 0.0, 23.268]], "atoms": "Ga 0.00 0.00 0.00; Cu 0.00 0.03 2.31; Cu 0.00 -2.24 -1.00; Cu 1.79 -0.55 -1.60; Cu -1.80 -0.55 -1.60; Cu 0.00 1.19 -2.18; Cu 0.00 2.27 1.13; Cu 1.80 1.77 -0.45; Cu -1.80 1.77 -0.45; Cu 1.80 -1.58 1.17; Cu -1.81 -1.58 1.18; Cu 0.00 -1.10 -3.29; Cu 3.57 0.02 -0.02; Cu -3.57 0.02 -0.02; Cu 0.00 3.45 -0.98; Cu 0.00 -3.41 1.13; Cu 1.79 1.76 2.71; Cu -1.79 1.75 2.70; Cu 0.00 -2.21 3.24; Cu 3.57 0.02 2.28; Cu -3.58 0.02 2.28; Cu 1.79 -0.54 3.85; Cu -1.79 -0.55 3.85; Cu 1.79 -2.80 -2.71; Cu -1.79 -2.80 -2.72; Cu 1.78 0.60 -3.86; Cu -1.79 0.60 -3.86; Cu 3.56 -2.21 -0.98; Cu -3.57 -2.21 -0.98; Cu 1.79 -3.92 -0.44; Cu -1.80 -3.92 -0.44; Cu 1.79 2.87 -2.72; Cu -1.80 2.87 -2.72; Cu 3.57 1.19 -2.17; Cu -3.58 1.19 -2.17; Cu 3.57 2.25 1.13; Cu -3.58 2.25 1.13; Cu 0.00 1.20 4.43; Cu 1.79 4.10 1.13; Cu -1.80 4.09 1.12; Cu 0.00 3.44 3.24; Cu 3.57 -1.10 -3.28; Cu 0.00 -4.48 -2.17; Cu -3.58 -1.10 -3.28; Cu 0.00 2.30 -4.42; Cu 1.78 -3.91 2.69; Cu -1.79 -3.91 2.69; Cu 3.57 -2.21 3.23; Cu -3.57 -2.21 3.23; Cu 1.78 -1.67 -4.98; Cu -0.01 0.04 -5.54; Cu -1.79 -1.67 -4.98; Cu 0.00 -3.36 -4.42; Cu 0.00 4.55 -3.27; Cu 5.35 -0.55 -1.58; Cu -5.36 -0.55 -1.58; Cu 0.00 -1.09 5.52; Cu 0.00 -5.64 -0.02; Cu 3.57 1.19 4.43; Cu -3.58 1.19 4.42; Cu 1.78 -2.79 4.96; Cu -1.79 -2.79 4.96; Cu 1.79 2.87 4.96; Cu -1.80 2.87 4.96; Cu 0.00 -5.64 2.28; Cu 3.57 2.30 -4.42; Cu -3.58 2.30 -4.42; Cu 0.00 -4.47 4.42; Cu 1.78 0.61 6.11; Cu -1.79 0.61 6.11; Cu 3.57 0.03 -5.54; Cu -3.58 0.03 -5.54; Cu 1.78 1.73 -6.12; Cu -1.79 1.73 -6.12; Cu 5.36 -0.55 3.84; Cu -5.36 -0.55 3.84; Cu 1.78 3.98 -4.98; Cu -1.79 3.98 -4.98; Cu 5.36 0.59 -3.85; Cu -5.37 0.59 -3.85; Cu 3.57 -1.10 5.53; Cu -3.58 -1.09 5.53; Cu -0.01 -2.23 -6.68; Cu -0.01 2.31 6.67; Cu 0.00 4.56 5.52; Cu 1.78 -0.55 -7.22; Cu -1.79 -0.55 -7.22; Cu -0.01 -3.35 6.67; Cu 1.78 -3.92 -6.12; Cu -1.79 -3.92 -6.12; Cu -0.01 3.42 -6.69; Cu 1.78 -1.66 7.22; Cu -1.79 -1.66 7.22; Cu -0.01 0.04 7.79; Cu -0.01 -5.62 -5.54; Cu -0.01 1.19 -7.81; Cu 3.57 -2.23 -6.68; Cu -3.58 -2.23 -6.68; Cu 3.57 2.30 6.67; Cu -3.58 2.30 6.67; Cu 5.36 0.60 6.10; Cu -5.37 0.60 6.10; Cu 1.78 3.99 7.23; Cu -1.79 3.99 7.23; Cu 3.57 0.04 7.79; Cu -3.58 0.04 7.79; Cu 3.57 1.19 -7.81; Cu -3.58 1.19 -7.81; Cu 1.78 1.74 8.37; Cu -1.79 1.74 8.37; Cu -0.01 -4.47 -7.80; Cu 5.36 -0.55 -7.22; Cu -0.01 -1.11 -8.95; Cu -5.37 -0.55 -7.22; Cu 1.78 -2.81 -8.41; Cu -1.79 -2.81 -8.41; Cu 1.78 2.85 -8.41; Cu -1.80 2.85 -8.41; Cu -0.01 -2.23 8.93; Cu 1.78 -3.92 8.37; Cu -1.79 -3.92 8.37; Cu 1.78 0.62 -9.36; Cu -1.80 0.62 -9.36; Cu -0.01 3.43 8.94; Cu -0.01 -5.62 7.79; Cu 1.78 -0.55 9.47; Cu -1.79 -0.55 9.47; Cu 3.57 -1.11 -8.95; Cu -3.58 -1.10 -8.95; Cu 3.57 -2.23 8.93; Cu -3.58 -2.23 8.93; Cu -0.01 4.55 -8.95; Cu -0.01 1.19 10.06; Cu 3.57 1.19 10.06; Cu -0.01 2.20 -10.51; Cu -3.58 1.19 10.06; Cu 1.78 -1.61 -10.51; Cu -1.80 -1.61 -10.51; Cu 5.36 0.62 -9.36; Cu -5.37 0.62 -9.36; Cu 5.36 -0.55 9.47; Cu -5.37 -0.55 9.47; Cu -0.01 -4.47 10.06; Cu -0.01 -3.45 -10.51; Cu 1.78 -2.80 10.66; Cu -1.79 -2.80 10.66; Cu 1.78 2.85 10.66; Cu -1.79 2.85 10.66; Cu -0.01 -1.11 11.20; Cu 3.57 2.20 -10.51; Cu -3.58 2.20 -10.51; Cu 1.78 4.04 -10.51; Cu -1.80 4.04 -10.51; Cu 1.78 0.62 11.61; Cu -1.80 0.62 11.61; Cu 3.57 -1.11 11.20; Cu -3.58 -1.10 11.20; Cu -0.01 4.55 11.20; Cu 5.36 0.62 11.61; Cu -5.37 0.62 11.61"}, "run_times": ["relaxations with the learned potential PET-MAD, which propose the guest's sites, 3 runs (108 to 160 atoms): 97 to 177 s each on 16 vCPUs (AMD EPYC, Intel Xeon).", "r²SCAN relaxation, 12 runs (108 to 160 atoms): 95 to 474 s each on 8 vCPUs (AMD EPYC, Intel Xeon).", "r²SCAN single point, with a search for lower electronic states, in the DFT code, 8 runs (108 to 160 atoms): 354 to 2,583 s each on 16 vCPUs (AMD EPYC, Intel Xeon).", "PBEsol stresses of the perfect crystal, for its lattice, in the DFT code (1 atoms): 4 s on 16 vCPUs (AMD EPYC).", "PBEsol single point, with a search for lower electronic states, in the DFT code, 2 runs (108 atoms): 319 to 649 s each on 8 vCPUs (AMD EPYC, Intel Xeon).", "RPBE stresses of the perfect crystal, for its lattice, in the DFT code (1 atoms): 5 s on 16 vCPUs (AMD EPYC).", "RPBE single point, with a search for lower electronic states, in the DFT code, 2 runs (108 atoms): 466 to 507 s each on 8 vCPUs (AMD EPYC).", "r²SCAN single point, with a search for lower electronic states, in the DFT code, 2 runs (160 atoms): 67 to 87 s each on one H200.", "PBEsol single point, with a search for lower electronic states, in the DFT code, 4 runs (160 to 161 atoms): 26 to 31 s each on one H100.", "RPBE single point, with a search for lower electronic states, in the DFT code, 3 runs (160 to 161 atoms): 33 to 40 s each on one H100.", "RPBE single point, with a search for lower electronic states, in the DFT code (160 atoms): 26 s on one H200.", "r²SCAN relaxation (160 atoms): 147 s on 16 vCPUs (AMD EPYC).", "r²SCAN relaxation, 6 runs (160 to 161 atoms): 11 to 13 s each on one H100.", "r²SCAN single point, with a search for lower electronic states, in the DFT code, 2 runs (160 to 161 atoms): 72 to 74 s each on one H100.", "PBEsol single point, with a search for lower electronic states, in the DFT code (160 atoms): 970 s on 16 vCPUs (AMD EPYC).", "RPBE single point, with a search for lower electronic states, in the DFT code (160 atoms): 917 s on 16 vCPUs (AMD EPYC)."]}